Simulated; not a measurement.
{"material": "Pm-3m RuAl(110) on Pnma YCrO₃(100)", "family": "metals on semiconductors and insulators", "design": {"substrate": "YCrO3", "film": "RuAl", "fit": 1}, "method": "One abrupt interface between two stoichiometric slabs in vacuum, at 0 K, with the film strained to the substrate. Indices are on the axes of each space group's standard setting. Each crystal was relaxed beforehand in r²SCAN+rVV10 in VASP. The learned potential PET-MAD ranked its faces and endings, and with D3 chose the arrangement, and but for magnetic metals and some other magnets set the film's thinning and inner displacements and each slab's far face, which DFT holds as they are. r²SCAN+rVV10 in our DFT code (PAW, 480 eV, dipole correction) relaxed up to 6 Å on each side of the interface, and the same atoms of each slab alone, for up to three pairs of endings. The values are those of the pair with the highest work of separation less the cost of its two cuts, which is the potential's less what the bare slabs gain in DFT. Band edges are those of the unstrained bulk crystals in HSE06, plus any spin–orbit shift from r²SCAN in VASP, lined up by the atoms' potentials in each slab's middle, and followed to the interface along any field there.", "check_against_measurements": {"summary": "The barriers were compared with published measurements on 249 pairs, whatever face was measured and with a pair's two barriers related by its measured gap, and were 0.45 eV off for electrons and 0.53 for holes (root mean square), with the largest misses on wide gaps. Their differences between two substrates under one metal beat predicting none, though for electrons only narrowly without the gaps of over 5 eV, but those between two metals on one substrate didn't: they were 0.44 eV off against 0.38, though 70% of those measured at 0.2 eV or more had the right sign. The works were compared with those of 62 pairs, mostly from liquid drops on ceramics or glass and then raised by 28% (the median by which the solid metals' calculated surface energies exceed their liquids' measured surface tensions), and were 0.76 J/m² too high on average, most of all on nitrides, SiC and diamond, and their differences were worse than predicting none (1.04 against 0.54 J/m²). The dipole is unchecked. Where two metals' barriers were calculated to differ by 0.65 eV or more, the measured difference was typically a third of that, so a ranking of metals is the calculation's, and may not hold in real contacts. The 25 electron barriers that were calculated at 0.6 eV or less, with 1.5 eV or more for holes, were 0.5 eV too low on average. About a fifth of the library was added after this comparison: most of its magnets, ordered alloys and semimetals, every crystal of over 24 atoms, and those with Pr, Nd or a noble gas. Eleven electron barriers with those metals, seven of them Cr's, were then 0.77 eV off, or 0.43 without Cr on BN, which was 2.2 eV too low. Three more were stopped unfinished.", "properties": {"electron barrier": {"bar": "missed, with an error in a change of substrate of 0.63 eV, against a bar of 0.40 and 1.31 for predicting no change", "least_change_taken_as_resolved": "0.65 eV"}, "hole barrier": {"bar": "missed, with an error in a change of substrate of 0.80 eV, against a bar of 0.40 and 1.71 for predicting no change", "least_change_taken_as_resolved": "0.8 eV"}}, "failed": {"a barrier's change between two metals on one substrate": "an error of 0.44 eV, against a bar of 0.40 and 0.38 for predicting no change", "work of separation": "an error in a change of 1.04 J/m², against a bar of 0.45 and 0.54 for predicting no change"}}, "known_limit": "Against measurements of liquid metals on crystals with a gap, this method's works of separation did worse than predicting no change. They are those of ideal, clean faces, and can be many times the measured ones, above all on diamond, SiC and nitrides.", "warnings": ["HSE06 can miss a magnet's gap by over 1 eV. It makes those of iron(III)'s and chromium(III)'s oxides too wide, and those of manganese(II)'s compounds too narrow.", "Nothing tests how far the two crystals would react in time, or whether this interface could be grown. Other faces, endings or oxygen contents can give very different values."], "substrate": {"formula": "YCrO3", "space_group": "Pnma", "lattice_lengths_A": [5.527, 7.524, 5.227], "face": "(100)", "cells_in_the_ending": 1, "outer_planes_before_relaxing": "O₂, YO at 0.8 Å, Cr₂O at 1.2 Å, Y at 1.5 Å", "on_the_relaxed_bare_face": "each element's outermost atom lies at a depth of 0.0 Å for O, 0.7 Å for Y and 0.9 Å for Cr", "space_group_note": "The group is that without the spins. The cell was relaxed in a magnetic order of lower symmetry.", "hse06_gap_eV": 4.43, "r2scan_rvv10_gap_without_spin_orbit_coupling_eV": 2.53, "spin_orbit_coupling_included": false, "bare_ionisation_energy_eV": 6.52, "bare_electron_affinity_eV": 2.09}, "film": {"formula": "RuAl", "space_group": "Pm-3m", "lattice_lengths_A": [2.979, 2.979, 2.979], "face": "(110)", "cells_in_the_ending": 1, "outer_planes_before_relaxing": "RuAl, RuAl at 2.1 Å", "on_the_relaxed_bare_face": "each element's outermost atom lies at a depth of 0.0 Å for Ru and 0.0 Å for Al", "note": "The lattice lengths are the unstrained crystal's, and the bare levels the strained film's.", "bare_work_function_eV": 4.8}, "fit": "3 cells of RuAl(110) on 1 of YCrO₃(100), with [1-11] along [001], in 39.3 Å² and 106 atoms; the film is strained by +3.1% and +1.3% in the plane and −1.4% along its normal", "values": {"electron_barrier_eV": 1.41, "hole_barrier_eV": 3.02, "work_of_separation_J_per_m2": 2.07, "shortest_distance_across_A": 1.91, "interface_dipole_eV": 1.3}, "standard_errors": {}, "definitions": {"electron_barrier_eV": "The substrate's conduction edge less the Fermi level.", "hole_barrier_eV": "The Fermi level less the substrate's valence edge.", "work_of_separation_J_per_m2": "The energy to part the interface into two relaxed slabs, with the film still strained.", "shortest_distance_across_A": "The shortest distance between an atom of the substrate and one of the film.", "interface_dipole_eV": "How far joining raises the film's levels against the substrate's, from where a common vacuum level puts them."}, "search": ["the learned potential PET-MAD, with D3's dispersion, relaxed 32 placings, and has a work of separation of 2.13 J/m² for this one", "YCrO₃ ends, before relaxing and in one cell of its face, in O₂, YO at 0.8 Å, Cr₂O at 1.2 Å, Y at 1.5 Å", "RuAl ends, before relaxing and in one cell of its face, in RuAl, RuAl at 2.1 Å", "the potential has no spin, and was given Ga in place of Cr"], "other_endings": [], "bonding": "shortest distance across 1.91 Å (Al–O, the film's atom first); contacts within 1.17 times their covalent radii and 0.7 Å of both atoms' shortest: Al–O 7.6 per nm² at 1.91–1.97 Å, Ru–O 10.2 per nm² at 2.30–2.44 Å, Ru–Cr 5.1 per nm² at 2.57–2.95 Å, Ru–Y 2.5 per nm² at 2.91 Å", "magnetism": ["bulk YCrO₃ is antiferromagnetic, with 2.8 µB on Cr, which came lowest from 4 collinear starts in VASP's r²SCAN before it was relaxed, by 7 meV for each magnetic atom; longer and non-collinear orders weren't tried, and the real crystal's may differ", "in our DFT code's spheres, which differ from VASP's, its magnetic atoms nearest the interface have 2.4 to 2.5 µB on Cr, against 2.2 µB on Cr at the bare face; inside the slab they have 2.3 µB on Cr", "YCrO₃'s cells are counted as magnetic ones, and its slab's moments needn't cancel", "YCrO₃'s edges leave out spin–orbit coupling", "with spins started as in the bulk, the joined cell has −0.5 µB, and its parts 0.0"], "moments_of_the_structures_atoms_bohr_magnetons": [-0.04, 0.04, -0.0, 0.0, 2.22, -2.22, -0.0, -0.0, -0.01, 0.01, -0.0, 0.0, 0.0, -0.0, -2.31, 2.31, 0.0, -0.0, 0.0, -0.0, -0.01, 0.01, 0.0, -0.0, 2.33, -2.33, 0.0, -0.0, -0.0, 0.0, 0.0, -0.0, -0.0, 0.0, -2.33, 2.33, 0.0, -0.0, 0.0, -0.0, -0.0, -0.0, -0.0, 0.0, 2.33, -2.33, -0.0, 0.0, 0.0, -0.0, -0.0, 0.0, -0.0, 0.0, -2.3, 2.3, 0.0, -0.0, -0.0, -0.0, 0.01, 0.0, -0.0, -0.0, 2.46, -2.44, -0.0, -0.0, 0.02, 0.01, -0.38, 0.01, -0.18, 0.01, -0.06, 0.0, 0.04, -0.0, 0.08, -0.01, -0.0, -0.0, -0.34, 0.01, -0.17, 0.01, -0.07, 0.0, 0.07, -0.0, 0.08, -0.01, 0.44, -0.0, -0.33, 0.01, -0.18, 0.01, -0.04, 0.0, 0.05, -0.0, 0.24, -0.0, 0.19, -0.0], "structure": {"cell_A": [[5.227, 0.0, 0.0], [0.0, 7.524, 0.0], [0.0, 0.0, 44.8]], "symbols": "O O Y O Cr Cr O Y O O O O Y O Cr Cr O Y O O O O Y O Cr Cr O Y O O O O Y O Cr Cr O Y O O O O Y O Cr Cr O Y O O O O Y O Cr Cr O Y O O O O Y O Cr Cr O Y O O Ru Al Ru Al Ru Al Ru Al Ru Al Ru Al Ru Al Ru Al Ru Al Ru Al Ru Al Ru Al Ru Al Ru Al Ru Al Ru Al Ru Al Ru Al", "substrate_atoms": 70, "positions_from_the_learned_potential_A": [[3.49, 3.61, 7.24], [3.49, 0.15, 7.24], [2.73, 5.64, 7.84], [0.54, 1.88, 7.85], [5.1, 0.13, 8.21], [5.1, 3.64, 8.21], [4.91, 5.64, 8.18], [2.65, 1.88, 8.36], [1.55, 4.16, 9.19], [1.55, 7.13, 9.19], [4.23, 3.37, 9.89], [4.23, 0.38, 9.89], [0.14, 5.64, 10.49], [2.04, 1.88, 10.66], [2.59, 0.02, 10.88], [2.59, 3.74, 10.88], [3.14, 5.64, 11.01], [5.13, 1.88, 11.3], [1.02, 4.18, 12.01], [1.02, 7.11, 12.01], [3.62, 3.35, 12.57], [3.62, 0.41, 12.57], [2.52, 5.64, 13.29], [0.56, 1.88, 13.47], [0.0, 0.0, 13.67], [0.0, 3.76, 13.67], [4.67, 5.64, 13.86], [2.71, 1.88, 14.05], [1.61, 4.17, 14.76], [1.61, 7.12, 14.76], [4.22, 3.35, 15.34], [4.22, 0.41, 15.34], [0.1, 5.64, 16.05], [2.06, 1.88, 16.24], [2.61, 0.0, 16.43], [2.61, 3.76, 16.43], [3.17, 5.64, 16.63], [5.13, 1.88, 16.81], [1.01, 4.17, 17.53], [1.01, 7.12, 17.53], [3.62, 3.35, 18.1], [3.62, 0.41, 18.1], [2.52, 5.64, 18.82], [0.56, 1.88, 19.0], [0.0, 0.0, 19.2], [0.0, 3.76, 19.2], [4.67, 5.64, 19.39], [2.71, 1.88, 19.57], [1.61, 4.17, 20.29], [1.61, 7.12, 20.29], [4.23, 3.34, 20.87], [4.19, 0.38, 20.85], [0.12, 5.64, 21.62], [2.1, 1.91, 21.86], [2.61, 7.49, 21.93], [2.64, 3.8, 21.95], [3.2, 5.63, 22.17], [5.13, 1.81, 22.3], [1.07, 4.23, 23.22], [1.05, 7.12, 23.0], [3.69, 3.41, 23.59], [3.64, 0.34, 23.62], [2.45, 5.75, 24.35], [0.43, 1.88, 24.42], [5.0, 0.17, 25.1], [5.12, 3.79, 24.82], [4.69, 5.72, 25.18], [2.53, 1.9, 24.73], [2.27, 3.99, 25.97], [1.67, 7.39, 25.76], [0.47, 7.02, 37.56], [4.83, 2.0, 37.54], [3.96, 0.74, 35.5], [1.34, 0.74, 35.54], [0.47, 7.01, 33.47], [4.83, 2.0, 33.45], [3.96, 0.74, 31.4], [1.33, 0.74, 31.39], [0.45, 7.0, 29.32], [4.86, 2.02, 29.34], [3.95, 0.76, 27.33], [1.28, 0.75, 27.38], [2.22, 2.0, 37.56], [1.34, 4.51, 37.54], [0.47, 3.25, 35.5], [3.08, 3.25, 35.54], [2.21, 2.0, 33.47], [1.34, 4.51, 33.45], [0.48, 3.25, 31.41], [3.1, 3.26, 31.39], [2.23, 2.0, 29.34], [1.34, 4.5, 29.36], [0.57, 3.34, 27.21], [3.26, 3.24, 27.36], [3.96, 4.51, 37.56], [3.09, 7.02, 37.54], [2.21, 5.76, 35.5], [4.83, 5.76, 35.54], [3.96, 4.51, 33.47], [3.08, 7.01, 33.45], [2.21, 5.76, 31.41], [4.82, 5.76, 31.4], [3.96, 4.51, 29.31], [3.07, 7.0, 29.36], [2.16, 5.75, 27.34], [4.73, 5.75, 27.15]], "relaxed_positions_A": [[3.49, 3.61, 7.24], [3.49, 0.15, 7.24], [2.73, 5.64, 7.84], [0.54, 1.88, 7.85], [5.1, 0.13, 8.21], [5.1, 3.64, 8.21], [4.91, 5.64, 8.18], [2.65, 1.88, 8.36], [1.55, 4.16, 9.19], [1.55, 7.13, 9.19], [4.23, 3.37, 9.89], [4.23, 0.38, 9.89], [0.14, 5.64, 10.49], [2.04, 1.88, 10.66], [2.59, 0.02, 10.88], [2.59, 3.74, 10.88], [3.14, 5.64, 11.01], [5.13, 1.88, 11.3], [1.02, 4.18, 12.01], [1.02, 7.11, 12.01], [3.62, 3.35, 12.57], [3.62, 0.41, 12.57], [2.52, 5.64, 13.29], [0.56, 1.88, 13.47], [0.0, 0.0, 13.67], [0.0, 3.76, 13.67], [4.67, 5.64, 13.86], [2.71, 1.88, 14.05], [1.61, 4.17, 14.76], [1.61, 7.12, 14.76], [4.22, 3.35, 15.34], [4.22, 0.41, 15.34], [0.1, 5.64, 16.05], [2.06, 1.88, 16.24], [2.61, 0.0, 16.43], [2.61, 3.76, 16.43], [3.17, 5.64, 16.63], [5.13, 1.88, 16.81], [1.01, 4.17, 17.53], [1.01, 7.12, 17.53], [3.62, 3.35, 18.1], [3.62, 0.41, 18.1], [2.52, 5.64, 18.82], [0.56, 1.88, 19.0], [0.0, 0.0, 19.2], [0.0, 3.76, 19.2], [4.67, 5.64, 19.39], [2.71, 1.88, 19.57], [1.61, 4.17, 20.29], [1.61, 7.12, 20.29], [4.22, 3.36, 20.85], [4.21, 0.4, 20.84], [0.11, 5.64, 21.59], [2.1, 1.88, 21.83], [2.61, 7.49, 21.94], [2.63, 3.79, 21.96], [3.18, 5.64, 22.16], [5.14, 1.88, 22.29], [1.05, 4.2, 23.07], [1.03, 7.1, 23.06], [3.66, 3.43, 23.6], [3.62, 0.31, 23.58], [2.47, 5.67, 24.37], [0.41, 1.88, 24.44], [5.12, 0.01, 24.81], [5.22, 3.76, 24.8], [4.65, 5.64, 25.13], [2.58, 1.86, 24.73], [1.79, 3.87, 25.82], [1.6, 7.39, 25.85], [0.02, 6.9, 37.57], [4.38, 1.88, 37.55], [3.5, 0.62, 35.51], [0.89, 0.62, 35.55], [0.02, 6.89, 33.48], [4.37, 1.88, 33.46], [3.5, 0.62, 31.4], [0.87, 0.61, 31.39], [0.02, 6.88, 29.29], [4.33, 1.83, 29.33], [3.46, 0.56, 27.18], [0.75, 0.68, 27.35], [1.76, 1.88, 37.57], [0.89, 4.39, 37.55], [0.02, 3.13, 35.51], [2.63, 3.13, 35.55], [1.76, 1.88, 33.48], [0.89, 4.38, 33.46], [0.02, 3.12, 31.39], [2.64, 3.14, 31.38], [1.73, 1.88, 29.31], [0.94, 4.41, 29.39], [-0.02, 3.22, 27.32], [2.69, 3.14, 27.38], [3.51, 4.39, 37.57], [2.63, 6.9, 37.55], [1.76, 5.64, 35.51], [4.38, 5.64, 35.55], [3.5, 4.38, 33.48], [2.63, 6.89, 33.46], [1.77, 5.64, 31.42], [4.38, 5.64, 31.4], [3.55, 4.4, 29.28], [2.63, 6.91, 29.36], [1.8, 5.63, 27.32], [4.41, 5.68, 27.09]], "largest_force_eV_per_A": 0.038}, "run_times": ["structure search with the learned potential PET-MAD and D3 (106 atoms): 149 s on 16 vCPUs (AMD EPYC).", "r²SCAN+rVV10 potentials and edges of a bulk crystal in our DFT code (20 atoms): 12 s on 16 vCPUs (AMD EPYC).", "HSE06 band edges of a bulk crystal in our DFT code (20 atoms): 19 s on 16 vCPUs (AMD EPYC).", "r²SCAN+rVV10 relaxation of a slab in our DFT code, 4 runs (36 to 106 atoms): 40 to 2,224 s each on 16 vCPUs (Intel Xeon).", "r²SCAN+rVV10 single point of a slab in our DFT code, 3 runs (36 to 106 atoms): 17 to 670 s each on 16 vCPUs (AMD EPYC, Intel Xeon)."]}